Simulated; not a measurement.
{"series": "Ordered monolayers: R = butyl; bare Nb(110); 4.34 molecules per nm²", "what_changes": "the head", "about": "These values are gathered from the members' own records, and the series may have further members that aren't given here. A pair of members is compared in the methods that have both. The methods disagree on it if two put it in opposite orders, each by more than any stated margin, and it's otherwise too close to tell if one is within that margin. Signs are counted likewise. A percentage is null where the mean size is within the margin. Agreement between methods doesn't show that they're right.", "quantities": [{"quantity": "the energy of the equation, per molecule, in eV", "methods_and_checks": ["Plane-wave PAW DFT in VASP 6.6.1, at 0 K with no vibrations. rev-vdW-DF2 relaxed the structures, and r²SCAN+rVV10, optB88-vdW and BEEF-vdW are single points on those. These calculations missed our marks against measured monolayers, as their changes of work function are off by 69 to 87%, mostly too negative, and their energies are unchecked. A second, harder search of 55 random layers found a packing over 0.1 eV lower for 3 of them, by up to 0.3 eV (16%). It moved their changes of work function, which depend strongly on the packing, by about 0.14 eV (12%) on average, and by up to 1.6 eV."], "members": [{"member": "R–COOH → RCOO* + ½ H₂", "note": "A carboxylate has bent over, and binds through its carbon too, with two single C–O bonds. Its dipole is unlike the upright form's.", "rev-vdW-DF2": -3.41, "r²SCAN+rVV10": -3.71, "optB88-vdW": -3.57, "BEEF-vdW": -2.81}, {"member": "R–NH₂ → RNH₂*", "rev-vdW-DF2": -1.21, "r²SCAN+rVV10": -1.27, "optB88-vdW": -1.34, "BEEF-vdW": -0.94}, {"member": "R–PO(OH)₂ → RPO₃H* + ½ H₂", "rev-vdW-DF2": -3.34, "r²SCAN+rVV10": -3.6, "optB88-vdW": -3.58, "BEEF-vdW": -2.82}, {"member": "R–SH → RS* + ½ H₂", "rev-vdW-DF2": -3.01, "r²SCAN+rVV10": -3.25, "optB88-vdW": -3.07, "BEEF-vdW": -2.68}], "agreement": {"margin": 0.1, "all methods": {"on_each_member's_sign": {"agree": 4, "disagree": 0}, "on_each_pair's_order": {"agree": 5, "disagree": 0, "too_close_to_tell": 1}}, "r²SCAN+rVV10 against rev-vdW-DF2": {"on_each_member's_sign": {"agree": 4, "disagree": 0}, "on_each_pair's_order": {"agree": 5, "disagree": 0, "too_close_to_tell": 1}, "mean_difference": -0.215, "mean_absolute_difference_as_percent_of_the_mean_size": 7.8, "mean_absolute_difference_in_changes_between_members_as_percent_of_their_mean_size": 10.7}, "optB88-vdW against rev-vdW-DF2": {"on_each_member's_sign": {"agree": 4, "disagree": 0}, "on_each_pair's_order": {"agree": 5, "disagree": 0, "too_close_to_tell": 1}, "mean_difference": -0.148, "mean_absolute_difference_as_percent_of_the_mean_size": 5.4, "mean_absolute_difference_in_changes_between_members_as_percent_of_their_mean_size": 8.2}, "BEEF-vdW against rev-vdW-DF2": {"on_each_member's_sign": {"agree": 4, "disagree": 0}, "on_each_pair's_order": {"agree": 5, "disagree": 0, "too_close_to_tell": 1}, "mean_difference": 0.43, "mean_absolute_difference_as_percent_of_the_mean_size": 15.7, "mean_absolute_difference_in_changes_between_members_as_percent_of_their_mean_size": 17.0}}}, {"quantity": "the change of work function, in eV", "methods_and_checks": ["Plane-wave PAW DFT in VASP 6.6.1, at 0 K with no vibrations. rev-vdW-DF2 relaxed the structures, and r²SCAN+rVV10, optB88-vdW and BEEF-vdW are single points on those. These calculations missed our marks against measured monolayers, as their changes of work function are off by 69 to 87%, mostly too negative, and their energies are unchecked. A second, harder search of 55 random layers found a packing over 0.1 eV lower for 3 of them, by up to 0.3 eV (16%). It moved their changes of work function, which depend strongly on the packing, by about 0.14 eV (12%) on average, and by up to 1.6 eV."], "members": [{"member": "R–COOH → RCOO* + ½ H₂", "note": "A carboxylate has bent over, and binds through its carbon too, with two single C–O bonds. Its dipole is unlike the upright form's.", "rev-vdW-DF2": -1.23, "r²SCAN+rVV10": -1.36, "optB88-vdW": -1.16, "BEEF-vdW": -1.08}, {"member": "R–NH₂ → RNH₂*", "rev-vdW-DF2": -2.48, "r²SCAN+rVV10": -2.65, "optB88-vdW": -2.48, "BEEF-vdW": -2.44}, {"member": "R–PO(OH)₂ → RPO₃H* + ½ H₂", "rev-vdW-DF2": -2.34, "r²SCAN+rVV10": -2.53, "optB88-vdW": -2.32, "BEEF-vdW": -2.24}, {"member": "R–SH → RS* + ½ H₂", "rev-vdW-DF2": -2.13, "r²SCAN+rVV10": -2.28, "optB88-vdW": -2.09, "BEEF-vdW": -2.01}], "agreement": {"margin": 0.3, "all methods": {"on_each_member's_sign": {"agree": 4, "disagree": 0}, "on_each_pair's_order": {"agree": 4, "disagree": 0, "too_close_to_tell": 2}}, "r²SCAN+rVV10 against rev-vdW-DF2": {"on_each_member's_sign": {"agree": 4, "disagree": 0}, "on_each_pair's_order": {"agree": 4, "disagree": 0, "too_close_to_tell": 2}, "mean_difference": -0.16, "mean_absolute_difference_as_percent_of_the_mean_size": 7.8, "mean_absolute_difference_in_changes_between_members_as_percent_of_their_mean_size": 5.1}, "optB88-vdW against rev-vdW-DF2": {"on_each_member's_sign": {"agree": 4, "disagree": 0}, "on_each_pair's_order": {"agree": 4, "disagree": 0, "too_close_to_tell": 2}, "mean_difference": 0.0325, "mean_absolute_difference_as_percent_of_the_mean_size": 1.6, "mean_absolute_difference_in_changes_between_members_as_percent_of_their_mean_size": 5.8}, "BEEF-vdW against rev-vdW-DF2": {"on_each_member's_sign": {"agree": 4, "disagree": 0}, "on_each_pair's_order": {"agree": 4, "disagree": 0, "too_close_to_tell": 2}, "mean_difference": 0.102, "mean_absolute_difference_as_percent_of_the_mean_size": 5.0, "mean_absolute_difference_in_changes_between_members_as_percent_of_their_mean_size": 8.8}}}]}